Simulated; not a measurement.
{"material": "Fd-3m LaRh₂(100) on Cm AlGa₃N₄(010) [wurtzite (11-20)]", "family": "metals on semiconductors and insulators", "design": {"substrate": "AlGa3N4", "film": "LaRh2", "fit": 1}, "method": "One abrupt interface between two stoichiometric slabs in vacuum, at 0 K, with the film strained to the substrate. Indices are on the axes of each space group's standard setting. Each crystal was relaxed beforehand in r²SCAN+rVV10 in VASP. The learned potential PET-MAD ranked its faces and endings, and with D3 chose the arrangement, and but for magnetic metals and some other magnets set the film's thinning and inner displacements and each slab's far face, which DFT holds as they are. r²SCAN+rVV10 in our DFT code (PAW, 480 eV, dipole correction) relaxed up to 6 Å on each side of the interface, and the same atoms of each slab alone, for up to three pairs of endings. The values are those of the pair with the highest work of separation less the cost of its two cuts, which is the potential's less what the bare slabs gain in DFT. Band edges are those of the unstrained bulk crystals in HSE06, plus any spin–orbit shift from r²SCAN in VASP, lined up by the atoms' potentials in each slab's middle, and followed to the interface along any field there.", "check_against_measurements": {"summary": "The barriers were compared with published measurements on 249 pairs, whatever face was measured and with a pair's two barriers related by its measured gap, and were 0.45 eV off for electrons and 0.53 for holes (root mean square), with the largest misses on wide gaps. Their differences between two substrates under one metal beat predicting none, though for electrons only narrowly without the gaps of over 5 eV, but those between two metals on one substrate didn't: they were 0.44 eV off against 0.38, though 70% of those measured at 0.2 eV or more had the right sign. The works were compared with those of 62 pairs, mostly from liquid drops on ceramics or glass and then raised by 28% (the median by which the solid metals' calculated surface energies exceed their liquids' measured surface tensions), and were 0.76 J/m² too high on average, most of all on nitrides, SiC and diamond, and their differences were worse than predicting none (1.04 against 0.54 J/m²). The dipole is unchecked. Where two metals' barriers were calculated to differ by 0.65 eV or more, the measured difference was typically a third of that, so a ranking of metals is the calculation's, and may not hold in real contacts. The 25 electron barriers that were calculated at 0.6 eV or less, with 1.5 eV or more for holes, were 0.5 eV too low on average. About a fifth of the library was added after this comparison: most of its magnets, ordered alloys and semimetals, every crystal of over 24 atoms, and those with Pr, Nd or a noble gas. Eleven electron barriers with those metals, seven of them Cr's, were then 0.77 eV off, or 0.43 without Cr on BN, which was 2.2 eV too low. Three more were stopped unfinished.", "properties": {"electron barrier": {"bar": "missed, with an error in a change of substrate of 0.63 eV, against a bar of 0.40 and 1.31 for predicting no change", "least_change_taken_as_resolved": "0.65 eV"}, "hole barrier": {"bar": "missed, with an error in a change of substrate of 0.80 eV, against a bar of 0.40 and 1.71 for predicting no change", "least_change_taken_as_resolved": "0.8 eV"}}, "failed": {"a barrier's change between two metals on one substrate": "an error of 0.44 eV, against a bar of 0.40 and 0.38 for predicting no change", "work of separation": "an error in a change of 1.04 J/m², against a bar of 0.45 and 0.54 for predicting no change"}}, "known_limit": "Against measurements of liquid metals on crystals with a gap, this method's works of separation did worse than predicting no change. They are those of ideal, clean faces, and can be many times the measured ones, above all on diamond, SiC and nitrides. Our DFT code often warns that a k-mesh, which is shifted off Γ, lacks the crystal's symmetry. For 107 bulk crystals with that warning, the HSE06 gaps were within 0.1 eV of VASP's. Its effect on the slabs is untested.", "warnings": ["AlGa₃N₄ is a small ordered cell, which stands for a crystal whose mixed atoms are usually disordered. Its gap and band edges may differ from a random one's by a few tenths of an eV.", "Nothing tests how far the two crystals would react in time, or whether this interface could be grown. Other faces, endings or oxygen contents can give very different values."], "substrate": {"formula": "AlGa3N4", "space_group": "Cm", "lattice_lengths_A": [11.642, 3.161, 5.475], "face": "(010)", "cells_in_the_ending": 1, "outer_planes_before_relaxing": "AlGa₃N₄, AlGa₃N₄ at 1.6 Å", "on_the_relaxed_bare_face": "each element's outermost atom lies at a depth of 0.0 Å for N, 0.2 Å for Ga and 0.3 Å for Al", "hse06_gap_eV": 3.73, "r2scan_rvv10_gap_without_spin_orbit_coupling_eV": 2.87, "spin_orbit_coupling_included": true, "bare_ionisation_energy_eV": 6.68, "bare_electron_affinity_eV": 2.95}, "film": {"formula": "LaRh2", "space_group": "Fd-3m", "lattice_lengths_A": [7.628, 7.628, 7.628], "face": "(100)", "cells_in_the_ending": 1, "outer_planes_before_relaxing": "Rh₂, La at 1.0 Å, Rh₂ at 1.9 Å, La at 2.9 Å", "on_the_relaxed_bare_face": "each element's outermost atom lies at a depth of 0.0 Å for Rh and 0.4 Å for La", "note": "The lattice lengths are the unstrained crystal's, and the bare levels the strained film's.", "bare_work_function_eV": 3.99}, "fit": "2 cells of LaRh₂(100) on 1 of AlGa₃N₄(010), with [011] along [001], in 56.3 Å² and 138 atoms; the film is strained by +1.5% and −4.8% in the plane and +2.5% along its normal", "values": {"electron_barrier_eV": 1.68, "hole_barrier_eV": 2.06, "work_of_separation_J_per_m2": 2.47, "shortest_distance_across_A": 2.14, "interface_dipole_eV": -0.63}, "standard_errors": {"work_of_separation_J_per_m2": 0.09, "electron_barrier_eV": 0.1, "hole_barrier_eV": 0.1, "interface_dipole_eV": 0.3, "shortest_distance_across_A": 0.07}, "definitions": {"electron_barrier_eV": "The substrate's conduction edge less the Fermi level.", "hole_barrier_eV": "The Fermi level less the substrate's valence edge.", "work_of_separation_J_per_m2": "The energy to part the interface into two relaxed slabs, with the film still strained.", "shortest_distance_across_A": "The shortest distance between an atom of the substrate and one of the film.", "interface_dipole_eV": "How far joining raises the film's levels against the substrate's, from where a common vacuum level puts them.", "standard_errors": "Rough allowances for tied endings, a field in a slab, charge in r²SCAN's bands or a semimetal's gap on the k-mesh. They aren't statistical, and leave out the method's own error."}, "search": ["the learned potential PET-MAD, with D3's dispersion, relaxed 32 placings of 3 pairs of endings, and has a work of separation of 2.31 J/m² for this one", "AlGa₃N₄ ends, before relaxing and in one cell of its face, in AlGa₃N₄, AlGa₃N₄ at 1.6 Å", "LaRh₂ ends, before relaxing and in one cell of its face, in Rh₂, La at 1.0 Å, Rh₂ at 1.9 Å, La at 2.9 Å", "AlGa₃N₄'s indices are on its ordered cell's axes, and its (010) is the (11-20) face of its parent wurtzite"], "other_endings": ["in the same DFT with LaRh₂ ending in Rh, La at 1.0 Å, Rh₂ at 1.9 Å, La at 2.9 Å (the cut goes through a plane of Rh₂, and leaves it partly filled, with Rh), which ranks 0.26 J/m² behind: electron barrier 1.47 eV, hole barrier 2.26 eV, dipole −1.23 eV and work of separation 2.30 J/m², with a bare work function of 3.19 eV for LaRh₂ and Rh–N nearest across (its joined cell's furthest atom, of Rh, moved 0.38 Å)", "in the same DFT with LaRh₂ ending in La, Rh₂ at 1.0 Å, La at 1.9 Å, Rh₂ at 2.9 Å, which ranks 0.46 J/m² behind: electron barrier 1.10 eV, hole barrier 2.64 eV, dipole −1.51 eV and work of separation 1.94 J/m², with a bare work function of 2.54 eV for LaRh₂ and Rh–N nearest across (its joined cell's furthest atom, of Rh, moved 0.33 Å)", "another pair of endings ties with the first, in this ranking or in the potential's alone, so its values could have come first"], "bonding": "shortest distance across 2.14 Å (Rh–N, the film's atom first); contacts within 1.17 times their covalent radii and 0.7 Å of both atoms' shortest: Rh–N 7.1 per nm² at 2.14–2.34 Å, Rh–Ga 7.1 per nm² at 2.52–2.91 Å, Rh–Al 3.6 per nm² at 2.63–2.92 Å, La–N 3.6 per nm² at 2.69–2.71 Å, La–Ga 5.3 per nm² at 2.87–3.20 Å, La–Al 1.8 per nm² at 3.26 Å", "structure": {"cell_A": [[5.475, 0.0, 0.0], [0.001, 10.274, 0.0], [0.0, 0.0, 44.8]], "symbols": "Ga Ga Ga Al N N N N Ga Ga Ga Al N N N N Ga Ga Ga Al N N N N Ga Ga Ga Al N N N N Ga Ga Ga Al N N N N Ga Ga Ga Al N N N N Ga Ga Ga Al N N N N Ga Ga Ga Al N N N N Ga Ga Ga Al N N N N Ga Ga Ga Al N N N N Ga Ga Ga Al N N N N Ga Ga Ga Al N N N N La Rh Rh La Rh Rh La Rh Rh La Rh Rh La Rh Rh La Rh Rh La Rh Rh La Rh Rh La Rh Rh La Rh Rh La Rh Rh La Rh Rh La Rh Rh La Rh Rh", "substrate_atoms": 96, "positions_from_the_learned_potential_A": [[2.54, 5.03, 6.9], [1.08, 2.45, 6.92], [2.56, 10.17, 6.9], [1.09, 7.61, 6.94], [2.76, 3.22, 6.76], [0.88, 0.65, 6.65], [2.71, 8.36, 6.71], [0.9, 5.85, 6.69], [5.45, 0.0, 8.22], [3.67, 7.72, 8.23], [5.46, 5.15, 8.22], [3.66, 2.59, 8.25], [0.04, 8.32, 8.29], [3.65, 5.78, 8.26], [5.44, 3.2, 8.27], [3.65, 0.69, 8.26], [2.73, 5.14, 9.87], [0.92, 2.58, 9.88], [2.74, 0.01, 9.88], [0.92, 7.72, 9.88], [2.78, 3.17, 9.86], [0.9, 0.63, 9.84], [2.71, 8.34, 9.85], [0.91, 5.81, 9.85], [5.48, 10.27, 11.44], [3.65, 7.72, 11.44], [0.01, 5.16, 11.44], [3.65, 2.59, 11.44], [0.04, 8.31, 11.44], [3.65, 5.77, 11.44], [5.44, 3.21, 11.44], [3.66, 0.69, 11.44], [2.74, 5.14, 13.02], [0.91, 2.58, 13.02], [2.75, 0.02, 13.02], [0.92, 7.72, 13.02], [2.78, 3.17, 13.02], [0.91, 0.64, 13.02], [2.7, 8.34, 13.02], [0.92, 5.83, 13.02], [5.48, 10.27, 14.6], [3.65, 7.72, 14.6], [0.01, 5.16, 14.6], [3.65, 2.59, 14.6], [0.04, 8.31, 14.6], [3.65, 5.77, 14.6], [5.44, 3.21, 14.6], [3.66, 0.69, 14.6], [2.74, 5.14, 16.18], [0.91, 2.58, 16.18], [2.75, 0.02, 16.18], [0.92, 7.72, 16.18], [2.78, 3.17, 16.18], [0.91, 0.64, 16.18], [2.7, 8.34, 16.18], [0.92, 5.83, 16.18], [5.48, 10.27, 17.76], [3.65, 7.72, 17.76], [0.01, 5.16, 17.76], [3.65, 2.59, 17.76], [0.04, 8.31, 17.76], [3.65, 5.77, 17.76], [5.44, 3.21, 17.76], [3.66, 0.69, 17.76], [2.74, 5.14, 19.34], [0.92, 2.59, 19.33], [2.75, 0.02, 19.33], [0.92, 7.72, 19.33], [2.78, 3.18, 19.34], [0.92, 0.64, 19.32], [2.71, 8.34, 19.35], [0.93, 5.83, 19.32], [5.48, 10.27, 20.86], [3.65, 7.72, 20.92], [0.01, 5.16, 20.86], [3.65, 2.58, 20.91], [0.04, 8.32, 20.91], [3.66, 5.77, 20.93], [5.44, 3.21, 20.92], [3.67, 0.68, 20.93], [2.77, 5.13, 22.53], [0.9, 2.61, 22.5], [2.78, 10.27, 22.52], [0.9, 7.75, 22.49], [2.77, 3.17, 22.5], [0.96, 0.68, 22.4], [2.69, 8.33, 22.51], [0.96, 5.86, 22.41], [0.07, 0.07, 23.92], [3.57, 7.65, 24.12], [0.06, 5.21, 23.92], [3.6, 2.5, 24.07], [5.41, 8.38, 24.03], [3.66, 5.73, 24.16], [5.35, 3.25, 24.09], [3.68, 0.64, 24.13], [1.68, 7.15, 38.15], [4.42, 8.48, 37.24], [4.43, 5.82, 37.23], [1.68, 9.72, 36.17], [3.05, 7.16, 35.37], [0.32, 7.16, 35.36], [4.42, 9.73, 34.34], [1.69, 5.88, 33.38], [1.69, 8.44, 33.37], [4.42, 7.16, 32.36], [0.32, 9.73, 31.41], [3.06, 9.73, 31.41], [1.69, 7.14, 30.43], [4.44, 8.44, 29.48], [4.42, 5.87, 29.45], [1.63, 9.69, 28.4], [3.06, 7.28, 27.51], [0.31, 7.06, 27.5], [4.32, 9.74, 26.45], [1.81, 5.76, 25.71], [1.42, 8.3, 25.5], [1.68, 2.01, 38.15], [4.42, 3.34, 37.24], [4.43, 0.69, 37.23], [1.68, 4.58, 36.17], [3.05, 2.02, 35.37], [0.32, 2.02, 35.36], [4.42, 4.59, 34.34], [1.69, 0.74, 33.38], [1.69, 3.3, 33.37], [4.42, 2.02, 32.36], [0.32, 4.6, 31.41], [3.05, 4.6, 31.41], [1.7, 2.0, 30.43], [4.43, 3.3, 29.48], [4.43, 0.73, 29.44], [1.62, 4.55, 28.41], [3.07, 2.14, 27.49], [0.32, 1.92, 27.5], [4.32, 4.63, 26.47], [1.83, 0.64, 25.68], [1.43, 3.17, 25.5]], "relaxed_positions_A": [[2.54, 5.03, 6.9], [1.08, 2.45, 6.92], [2.56, 10.17, 6.9], [1.09, 7.61, 6.94], [2.76, 3.22, 6.76], [0.88, 0.65, 6.65], [2.71, 8.36, 6.71], [0.9, 5.85, 6.69], [5.45, 0.0, 8.22], [3.67, 7.72, 8.23], [5.46, 5.15, 8.22], [3.66, 2.59, 8.25], [0.04, 8.32, 8.29], [3.65, 5.78, 8.26], [5.44, 3.2, 8.27], [3.65, 0.69, 8.26], [2.73, 5.14, 9.87], [0.92, 2.58, 9.88], [2.74, 0.01, 9.88], [0.92, 7.72, 9.88], [2.78, 3.17, 9.86], [0.9, 0.63, 9.84], [2.71, 8.34, 9.85], [0.91, 5.81, 9.85], [5.48, 10.27, 11.44], [3.65, 7.72, 11.44], [0.01, 5.16, 11.44], [3.65, 2.59, 11.44], [0.04, 8.31, 11.44], [3.65, 5.77, 11.44], [5.44, 3.21, 11.44], [3.66, 0.69, 11.44], [2.74, 5.14, 13.02], [0.91, 2.58, 13.02], [2.75, 0.02, 13.02], [0.92, 7.72, 13.02], [2.78, 3.17, 13.02], [0.91, 0.64, 13.02], [2.7, 8.34, 13.02], [0.92, 5.83, 13.02], [5.48, 10.27, 14.6], [3.65, 7.72, 14.6], [0.01, 5.16, 14.6], [3.65, 2.59, 14.6], [0.04, 8.31, 14.6], [3.65, 5.77, 14.6], [5.44, 3.21, 14.6], [3.66, 0.69, 14.6], [2.74, 5.14, 16.18], [0.91, 2.58, 16.18], [2.75, 0.02, 16.18], [0.92, 7.72, 16.18], [2.78, 3.17, 16.18], [0.91, 0.64, 16.18], [2.7, 8.34, 16.18], [0.92, 5.83, 16.18], [5.48, 10.27, 17.76], [3.65, 7.72, 17.76], [0.01, 5.16, 17.76], [3.65, 2.59, 17.76], [0.04, 8.31, 17.76], [3.65, 5.77, 17.76], [5.44, 3.21, 17.76], [3.66, 0.69, 17.76], [2.74, 5.14, 19.34], [0.91, 2.58, 19.34], [2.75, 0.02, 19.34], [0.92, 7.73, 19.34], [2.77, 3.18, 19.34], [0.92, 0.64, 19.32], [2.71, 8.34, 19.34], [0.93, 5.83, 19.32], [5.48, 10.27, 20.88], [3.65, 7.72, 20.93], [0.01, 5.16, 20.88], [3.65, 2.58, 20.92], [0.03, 8.32, 20.91], [3.66, 5.77, 20.93], [5.43, 3.21, 20.92], [3.67, 0.68, 20.92], [2.78, 5.13, 22.54], [0.89, 2.61, 22.52], [2.79, 10.28, 22.53], [0.89, 7.75, 22.51], [2.76, 3.18, 22.5], [0.96, 0.68, 22.41], [2.68, 8.34, 22.51], [0.96, 5.85, 22.42], [0.11, 0.06, 23.97], [3.55, 7.66, 24.16], [0.1, 5.21, 23.97], [3.58, 2.51, 24.09], [5.39, 8.38, 24.04], [3.67, 5.74, 24.15], [5.34, 3.26, 24.1], [3.69, 0.65, 24.13], [1.69, 7.11, 38.15], [4.43, 8.44, 37.24], [4.44, 5.79, 37.23], [1.69, 9.68, 36.17], [3.06, 7.12, 35.37], [0.33, 7.12, 35.36], [4.43, 9.69, 34.34], [1.7, 5.84, 33.38], [1.7, 8.4, 33.37], [4.44, 7.13, 32.35], [0.33, 9.7, 31.41], [3.07, 9.7, 31.41], [1.7, 7.12, 30.42], [4.48, 8.41, 29.47], [4.41, 5.84, 29.46], [1.65, 9.68, 28.43], [3.09, 7.28, 27.5], [0.32, 7.03, 27.48], [4.33, 9.73, 26.47], [1.89, 5.81, 25.66], [1.47, 8.32, 25.51], [1.69, 1.97, 38.15], [4.43, 3.31, 37.24], [4.44, 0.65, 37.23], [1.69, 4.54, 36.17], [3.06, 1.98, 35.37], [0.33, 1.99, 35.36], [4.43, 4.56, 34.34], [1.7, 0.7, 33.38], [1.7, 3.26, 33.37], [4.44, 1.99, 32.35], [0.33, 4.56, 31.41], [3.07, 4.56, 31.41], [1.71, 1.98, 30.42], [4.48, 3.27, 29.47], [4.41, 0.71, 29.46], [1.65, 4.54, 28.43], [3.1, 2.14, 27.49], [0.33, 1.89, 27.48], [4.34, 4.59, 26.49], [1.9, 0.68, 25.64], [1.47, 3.19, 25.52]], "largest_force_eV_per_A": 0.037}, "run_times": ["structure search with the learned potential PET-MAD and D3 (138 atoms): 395 s on 16 vCPUs (AMD EPYC).", "r²SCAN+rVV10 potentials and edges of a bulk crystal in our DFT code (8 atoms): 8 s on 16 vCPUs (Intel Xeon).", "HSE06 band edges of a bulk crystal in our DFT code (8 atoms): 14 s on 16 vCPUs (Intel Xeon).", "r²SCAN+rVV10 relaxation of a slab in our DFT code, 7 runs (42 to 138 atoms): 58 to 926 s each on 16 vCPUs (AMD EPYC, Intel Xeon).", "r²SCAN+rVV10 single point of a slab in our DFT code, 7 runs (42 to 138 atoms): 39 to 391 s each on 16 vCPUs (AMD EPYC, Intel Xeon)."]}